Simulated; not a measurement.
{"formula": "Rb3SbAt", "space_group": "C2/m", "property": "Bader charges", "method": {"name": "r²SCAN+rVV10, with Bader's analysis of the density", "program": "our DFT code", "known_error": "In our tests on over 100 crystals, our DFT code's and VASP's mean charges of an element differed by 0.01 e in the median, and by about 0.3 e at most, in perchlorates, where our DFT code's match a calculation with all the electrons."}, "notes": ["Sites are numbered by element in the order of the structure's list, and are given only where an element's atoms differ by 0.05 e or more.", "A Bader charge is not an oxidation state: in a salt it's usually smaller, and in an alloy it also counts how the atoms share the space.", "Our own script averages the atoms' charges, and gives any maximum of the density on a bond between two like atoms of a non-metal or metalloid to those atoms.", "The values leave out spin–orbit coupling.", "The remaining notes are on the crystal's structure and ground state.", "Nearly all the compounds of At from which the hull is built are copies of like elements' compounds, so a missing competing phase is likelier than usual.", "Spin–orbit coupling, left out unless a result names it, is strong in At. In our r²SCAN tests it raised four astatides' formation energies by 0.2 eV per At atom, lowered KAtF₄'s by as much, and narrowed the astatides' gaps by up to 0.9 eV.", "The ground state's two gaps alone don't show whether spin–orbit coupling has inverted the bands.", "With spin–orbit coupling a gap in r²SCAN+rVV10 is usually too narrow, unless the bands are inverted, so it needn't be nearer the real one than the gap without."], "caution": "The crystal's structure or ground state is in some doubt; see the notes after the results.", "values": {"mean_charges_e": {"Rb": 0.74, "Sb": -1.39, "At": -0.84}, "charges_of_unlike_sites_e": {"Rb1": 0.78, "Rb2": 0.74, "Rb3": 0.7}, "mean_basin_volumes_Å3": {"Rb": 30.9, "Sb": 58.9, "At": 69.2}}, "structure": {"cell": {"a": 12.025, "b": 5.981, "c": 14.064, "beta": 108.15}, "sites": [["Rb", "4i", 0.1015, 0, 0.3577], ["Rb", "4i", 0.3114, 0, 0.1657], ["Rb", "4i", 0.3609, 0, 0.9121], ["Sb", "4i", 0.043, 0, 0.9133], ["At", "4i", 0.2045, 0, 0.6379]], "relaxed_in": "r²SCAN+rVV10", "starting_structure": "a guess, made by putting other elements into another crystal's structure, with its cell estimated from like compounds, by learned potentials and a fit to DFT's volumes"}, "ground_state": {"method": "r²SCAN+rVV10", "program": "our DFT code", "energy_above_hull_meV_per_atom": 23, "magnetic_order": "none"}, "notes_on_the_results": {"notes": ["The basins leave out 8% of the cell, where the density is under 0.001 electrons per bohr³.", "The remaining notes are on the crystal's structure and ground state.", "In r²SCAN+rVV10, a gap as narrow as this crystal's is often half the real one, or less."]}, "run_times": {"this_property": ["Our DFT code, r²SCAN+rVV10 single point with Bader charges (10 atoms, 100 k-points): 19 s on 16 vCPUs (Intel Xeon)."]}}